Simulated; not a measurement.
{"series": "Ag clusters on monolayer 1T-HfS₂", "what_changes": "the number of atoms", "about": "These values are gathered from the members' own records, and the series may have further members that aren't given here. A pair of members is compared in the methods that have both. The methods disagree on it if two put it in opposite orders, each by more than any stated margin, and it's otherwise too close to tell if one is within that margin. Signs are counted likewise. A percentage is null where the mean size is within the margin. Agreement between methods doesn't show that they're right.", "quantities": [{"quantity": "heaped less flat, for the whole cluster (positive if flat is lower), in eV", "methods_and_checks": ["Slab DFT in our DFT code, on the lowest flat and heaped clusters that a search with learned potentials and DFT found. Each semilocal method relaxed those, and any hybrid's or VASP's values are single points. A positive binding is a gain. One that breaks or much stretches a bond of the slab counts as reacted, and is used only where no other was found, or where most clusters react. A cluster is heaped if an atom sits on top of others, or stands over 1.2 Å above one and clearly further from the slab, so an upright one counts. Any other is called flat, and can be tilted, puckered or even three-dimensional. Either may be a saddle. This method missed our own marks against measurements. In r²SCAN+rVV10, dimers' binding on metals had a median error of 47% (0.09 eV; always guessing the measured median gives 34%), too strong in 6 of 14, with the right sign in 10 of 11 changes over 0.1 eV. Lone atoms' binding, nearly all on metals, had a median error of 26% (0.53 eV; always guessing the measured median gives 15%), too strong in 21 of 26, with the right sign in 48 of 62 changes over 0.1 eV. Whether the flat cluster of six is the lower gave the observed wetting in 50 of 59 pairs, and wrongly said 'wets' in 9 and 'does not wet' in 0, while guessing that metals alone are wetted gets 50. No nitride, silica or passivated face was among these. The search can miss a form's lowest cluster, and the slab, its mesh or a sheet's cell can be too small. A search of twice the effort from another seed, on 25 random pairs whose surface mostly stays intact, ended over 0.1 eV lower for 8 of 129 structures and as much higher for 1 (by at most 1.2 eV, or 11% of that one's binding against free atoms). It found 6 forms that the first hadn't, and missed 3. With a denser mesh (and a metal one layer thicker) or a wider sheet, the binding per atom of 12 clusters of four against free atoms moved by at most 0.09 eV (2%). Heaped less flat moved by at most 0.11 eV (10% of its mean size), but for one case whose new search missed the lowest heap, by 2.0 eV."], "members": [{"member": "2 atoms", "note": "Its own record lists doubts.", "r²SCAN+rVV10": 0.24, "PBEsol": 0.26, "rev-vdW-DF2": 0.11, "HSE06+D3(BJ)": 0.24}, {"member": "3 atoms", "note": "Its own record lists doubts.", "r²SCAN+rVV10": -0.34, "PBEsol": -0.44, "rev-vdW-DF2": -0.32}, {"member": "4 atoms", "note": "Its own record lists doubts.", "r²SCAN+rVV10": -0.54, "PBEsol": -0.75, "rev-vdW-DF2": -0.4, "HSE06+D3(BJ)": -0.49, "r²SCAN+rVV10 in VASP": -0.53}, {"member": "6 atoms", "note": "Its own record lists doubts.", "r²SCAN+rVV10": -0.46, "PBEsol": -0.6, "rev-vdW-DF2": -0.31, "HSE06+D3(BJ)": -0.4}], "agreement": {"margin": 0.05, "all methods": {"on_each_member's_sign": {"agree": 4, "disagree": 0}, "on_each_pair's_order": {"agree": 5, "disagree": 0, "too_close_to_tell": 1}}, "PBEsol against r²SCAN+rVV10": {"on_each_member's_sign": {"agree": 4, "disagree": 0}, "on_each_pair's_order": {"agree": 6, "disagree": 0}, "mean_difference": -0.107, "mean_absolute_difference_as_percent_of_the_mean_size": 29.7, "mean_absolute_difference_in_changes_between_members_as_percent_of_their_mean_size": 29.7}, "rev-vdW-DF2 against r²SCAN+rVV10": {"on_each_member's_sign": {"agree": 4, "disagree": 0}, "on_each_pair's_order": {"agree": 5, "disagree": 0, "too_close_to_tell": 1}, "mean_difference": 0.045, "mean_absolute_difference_as_percent_of_the_mean_size": 27.8, "mean_absolute_difference_in_changes_between_members_as_percent_of_their_mean_size": 39.0}, "HSE06+D3(BJ) against r²SCAN+rVV10": {"on_each_member's_sign": {"agree": 3, "disagree": 0}, "on_each_pair's_order": {"agree": 3, "disagree": 0}, "mean_difference": 0.0367, "mean_absolute_difference_as_percent_of_the_mean_size": 8.9, "mean_absolute_difference_in_changes_between_members_as_percent_of_their_mean_size": 7.7}}}, {"quantity": "binding of the last atom, against a lone adatom, in eV", "methods_and_checks": ["Slab DFT in our DFT code, on the lowest flat and heaped clusters that a search with learned potentials and DFT found. Each semilocal method relaxed those, and any hybrid's or VASP's values are single points. A positive binding is a gain. One that breaks or much stretches a bond of the slab counts as reacted, and is used only where no other was found, or where most clusters react. A cluster is heaped if an atom sits on top of others, or stands over 1.2 Å above one and clearly further from the slab, so an upright one counts. Any other is called flat, and can be tilted, puckered or even three-dimensional. Either may be a saddle. This method missed our own marks against measurements. In r²SCAN+rVV10, dimers' binding on metals had a median error of 47% (0.09 eV; always guessing the measured median gives 34%), too strong in 6 of 14, with the right sign in 10 of 11 changes over 0.1 eV. Lone atoms' binding, nearly all on metals, had a median error of 26% (0.53 eV; always guessing the measured median gives 15%), too strong in 21 of 26, with the right sign in 48 of 62 changes over 0.1 eV. Whether the flat cluster of six is the lower gave the observed wetting in 50 of 59 pairs, and wrongly said 'wets' in 9 and 'does not wet' in 0, while guessing that metals alone are wetted gets 50. No nitride, silica or passivated face was among these. The search can miss a form's lowest cluster, and the slab, its mesh or a sheet's cell can be too small. A search of twice the effort from another seed, on 25 random pairs whose surface mostly stays intact, ended over 0.1 eV lower for 8 of 129 structures and as much higher for 1 (by at most 1.2 eV, or 11% of that one's binding against free atoms). It found 6 forms that the first hadn't, and missed 3. With a denser mesh (and a metal one layer thicker) or a wider sheet, the binding per atom of 12 clusters of four against free atoms moved by at most 0.09 eV (2%). Heaped less flat moved by at most 0.11 eV (10% of its mean size), but for one case whose new search missed the lowest heap, by 2.0 eV."], "members": [{"member": "2 atoms", "note": "Its own record lists doubts.", "r²SCAN+rVV10": -0.03, "PBEsol": -0.27, "rev-vdW-DF2": -0.01, "HSE06+D3(BJ)": -0.05}, {"member": "3 atoms", "note": "Its own record lists doubts.", "r²SCAN+rVV10": 1.23, "PBEsol": 1.01, "rev-vdW-DF2": 1.17}, {"member": "4 atoms", "note": "Its own record lists doubts.", "r²SCAN+rVV10": 0.55, "PBEsol": 0.5, "rev-vdW-DF2": 0.41}, {"member": "5 atoms", "note": "Its own record lists doubts.", "r²SCAN+rVV10": 0.55, "PBEsol": 0.2, "rev-vdW-DF2": 0.6}, {"member": "6 atoms", "note": "Its own record lists doubts.", "r²SCAN+rVV10": 1.02, "PBEsol": 0.88, "rev-vdW-DF2": 0.82}], "agreement": {"margin": 0.05, "all methods": {"on_each_member's_sign": {"agree": 4, "disagree": 0, "too_close_to_tell": 1}, "on_each_pair's_order": {"agree": 9, "disagree": 1}}, "PBEsol against r²SCAN+rVV10": {"on_each_member's_sign": {"agree": 4, "disagree": 0, "too_close_to_tell": 1}, "on_each_pair's_order": {"agree": 9, "disagree": 0, "too_close_to_tell": 1}, "mean_difference": -0.2, "mean_absolute_difference_as_percent_of_the_mean_size": 29.6, "mean_absolute_difference_in_changes_between_members_as_percent_of_their_mean_size": 23.4}, "rev-vdW-DF2 against r²SCAN+rVV10": {"on_each_member's_sign": {"agree": 4, "disagree": 0, "too_close_to_tell": 1}, "on_each_pair's_order": {"agree": 9, "disagree": 0, "too_close_to_tell": 1}, "mean_difference": -0.066, "mean_absolute_difference_as_percent_of_the_mean_size": 13.9, "mean_absolute_difference_in_changes_between_members_as_percent_of_their_mean_size": 22.1}}}, {"quantity": "energy per atom over the bulk metal, in eV", "methods_and_checks": ["Slab DFT in our DFT code, on the lowest flat and heaped clusters that a search with learned potentials and DFT found. Each semilocal method relaxed those, and any hybrid's or VASP's values are single points. A positive binding is a gain. One that breaks or much stretches a bond of the slab counts as reacted, and is used only where no other was found, or where most clusters react. A cluster is heaped if an atom sits on top of others, or stands over 1.2 Å above one and clearly further from the slab, so an upright one counts. Any other is called flat, and can be tilted, puckered or even three-dimensional. Either may be a saddle. This method missed our own marks against measurements. In r²SCAN+rVV10, dimers' binding on metals had a median error of 47% (0.09 eV; always guessing the measured median gives 34%), too strong in 6 of 14, with the right sign in 10 of 11 changes over 0.1 eV. Lone atoms' binding, nearly all on metals, had a median error of 26% (0.53 eV; always guessing the measured median gives 15%), too strong in 21 of 26, with the right sign in 48 of 62 changes over 0.1 eV. Whether the flat cluster of six is the lower gave the observed wetting in 50 of 59 pairs, and wrongly said 'wets' in 9 and 'does not wet' in 0, while guessing that metals alone are wetted gets 50. No nitride, silica or passivated face was among these. The search can miss a form's lowest cluster, and the slab, its mesh or a sheet's cell can be too small. A search of twice the effort from another seed, on 25 random pairs whose surface mostly stays intact, ended over 0.1 eV lower for 8 of 129 structures and as much higher for 1 (by at most 1.2 eV, or 11% of that one's binding against free atoms). It found 6 forms that the first hadn't, and missed 3. With a denser mesh (and a metal one layer thicker) or a wider sheet, the binding per atom of 12 clusters of four against free atoms moved by at most 0.09 eV (2%). Heaped less flat moved by at most 0.11 eV (10% of its mean size), but for one case whose new search missed the lowest heap, by 2.0 eV."], "members": [{"member": "2 atoms", "note": "Its own record lists doubts.", "r²SCAN+rVV10": 1.71, "PBEsol": 1.53, "rev-vdW-DF2": 1.46}, {"member": "3 atoms", "note": "Its own record lists doubts.", "r²SCAN+rVV10": 1.29, "PBEsol": 1.14, "rev-vdW-DF2": 1.07}, {"member": "4 atoms", "note": "Its own record lists doubts.", "r²SCAN+rVV10": 1.25, "PBEsol": 1.08, "rev-vdW-DF2": 1.06}, {"member": "5 atoms", "note": "Its own record lists doubts.", "r²SCAN+rVV10": 1.23, "PBEsol": 1.1, "rev-vdW-DF2": 1.02}, {"member": "6 atoms", "note": "Its own record lists doubts.", "r²SCAN+rVV10": 1.14, "PBEsol": 1.01, "rev-vdW-DF2": 0.96}], "agreement": {"margin": 0.04, "all methods": {"on_each_member's_sign": {"agree": 5, "disagree": 0}, "on_each_pair's_order": {"agree": 7, "disagree": 0, "too_close_to_tell": 3}}, "PBEsol against r²SCAN+rVV10": {"on_each_member's_sign": {"agree": 5, "disagree": 0}, "on_each_pair's_order": {"agree": 7, "disagree": 0, "too_close_to_tell": 3}, "mean_difference": -0.152, "mean_absolute_difference_as_percent_of_the_mean_size": 11.5, "mean_absolute_difference_in_changes_between_members_as_percent_of_their_mean_size": 11.7}, "rev-vdW-DF2 against r²SCAN+rVV10": {"on_each_member's_sign": {"agree": 5, "disagree": 0}, "on_each_pair's_order": {"agree": 8, "disagree": 0, "too_close_to_tell": 2}, "mean_difference": -0.21, "mean_absolute_difference_as_percent_of_the_mean_size": 15.9, "mean_absolute_difference_in_changes_between_members_as_percent_of_their_mean_size": 14.2}}}]}